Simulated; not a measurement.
{"material": "amorphous Ge₃₉Si₈Te₃₁.₃Se₂₁.₇", "family": "chalcogenide glasses", "design": {"Ge": 39, "As": 0, "Sb": 0, "Si": 8, "Ga": 0, "chalcogens": {"Te": 59, "Se": 41}}, "nominal_atomic_percent": {"Ge": 39, "Si": 8, "Te": 31.27, "Se": 21.73}, "method": "One small cell of this glass, which a learned potential quenched from the melt. r²SCAN-D3 in the DFT code relaxed the atoms without spin, in a cell whose volume the potential had set, and HSE06 was run on the result. A gap lies between a cell's highest filled and lowest empty levels at Γ. The gap without tail states leaves about four orbitals per hundred atoms out of each band. The formation energy is from the elements' crystals, with no correction. The quench is many orders of magnitude faster than any real melt's, and the glass has no hydrogen or pores, so a deposited film may be denser or lighter. This composition may crystallise or unmix when it is really melted. In tests r²SCAN-D3 lowered the potential's resting cells by 20 to 75 meV/atom, so the potential's structures are approximate.", "check_against_measurements": "None of these values has been checked against measurements.", "atoms_in_the_cell": {"Ge": 31, "Se": 17, "Si": 6, "Te": 25}, "shows_crystalline_order": false, "formation_energy_ev_per_atom": -0.05, "r2scan_gap_ev": 0.247, "r2scan_gap_without_tail_states_ev": 1.067, "hse06_gap_ev": 0.395, "hse06_gap_without_tail_states_ev": 1.432, "relaxation": {"converged": true, "steps": 10, "energy_change_ev": -1.405, "largest_force_left_ev_per_angstrom": 0.041}, "structure_from_the_learned_potential": {"cubic_cell_side_angstrom": 13.419, "positions_angstrom": {"Ge": [[8.488, 2.198, 6.565], [8.525, 9.174, 8.183], [5.131, 6.47, 3.434], [0.819, 1.109, 12.372], [2.886, 0.452, 2.308], [0.668, 0.356, 5.402], [10.438, 5.601, 2.358], [12.326, 8.808, 9.316], [1.139, 1.853, 1.281], [0.085, 5.392, 9.059], [4.954, 8.403, 10.15], [13.247, 2.495, 6.732], [9.025, 11.019, 9.729], [12.352, 11.991, 11.683], [3.206, 10.223, 4.065], [1.302, 4.288, 0.878], [6.309, 12.403, 1.727], [3.929, 8.441, 2.481], [6.507, 1.054, 3.239], [11.464, 5.489, 7.544], [8.959, 5.191, 8.13], [9.924, 12.387, 1.105], [7.503, 3.243, 2.578], [7.818, 10.485, 11.925], [1.441, 3.017, 10.789], [6.186, 5.723, 7.349], [8.953, 7.21, 9.565], [11.488, 11.143, 9.544], [12.016, 7.859, 7.066], [0.656, 7.519, 5.605], [6.627, 11.717, 6.384]], "Se": [[5.255, 11.399, 4.271], [12.555, 1.686, 2.588], [4.704, 12.744, 7.564], [13.084, 8.451, 3.555], [1.924, 5.3, 2.983], [5.078, 5.044, 9.482], [11.744, 0.975, 12.249], [12.173, 4.325, 5.574], [9.343, 7.408, 0.967], [8.17, 13.119, 8.883], [6.087, 2.643, 7.142], [2.233, 8.261, 0.799], [12.787, 4.233, 10.99], [10.976, 7.461, 10.785], [7.92, 0.268, 5.026], [4.322, 13.263, 0.539], [5.282, 1.455, 10.63]], "Si": [[10.947, 1.204, 1.068], [8.007, 8.785, 2.169], [5.94, 13.013, 9.429], [12.261, 12.736, 7.939], [6.262, 3.097, 9.368], [0.793, 7.099, 2.126]], "Te": [[1.51, 12.111, 11.789], [2.984, 4.541, 12.313], [7.191, 7.517, 11.458], [7.951, 13.118, 12.96], [9.002, 10.953, 3.107], [1.355, 12.877, 7.888], [5.87, 9.443, 0.932], [12.582, 5.941, 0.544], [8.486, 4.263, 4.73], [4.157, 1.619, 4.248], [7.292, 7.699, 4.31], [1.871, 3.687, 8.039], [1.237, 7.68, 9.733], [11.754, 12.388, 5.53], [10.005, 9.098, 6.038], [5.323, 11.107, 11.007], [1.425, 11.777, 2.949], [5.711, 4.801, 1.512], [11.461, 1.632, 8.516], [8.624, 3.519, 10.155], [4.11, 5.516, 5.595], [9.462, 3.288, 0.762], [11.356, 10.466, 0.064], [5.995, 8.661, 7.624], [2.297, 9.467, 6.362]]}}, "structure_relaxed_by_dft": {"cubic_cell_side_angstrom": 13.419, "positions_angstrom": {"Ge": [[8.566, 2.322, 6.381], [8.515, 9.118, 8.127], [5.157, 6.546, 3.503], [0.71, 1.037, 12.406], [2.884, 0.489, 2.293], [1.186, 0.235, 5.748], [10.577, 5.521, 2.307], [12.199, 8.75, 9.277], [1.02, 1.834, 1.315], [13.242, 5.443, 9.225], [4.981, 8.449, 9.985], [13.296, 2.295, 6.837], [8.968, 10.908, 9.747], [12.252, 11.846, 11.741], [3.163, 10.268, 4.135], [1.307, 4.248, 0.953], [6.1, 12.524, 1.446], [3.947, 8.489, 2.534], [6.454, 1.148, 3.104], [11.434, 5.57, 7.464], [9.011, 5.005, 8.172], [9.678, 12.47, 1.08], [7.432, 3.399, 2.606], [7.876, 10.389, 11.992], [1.176, 3.054, 10.981], [6.33, 5.304, 7.208], [8.921, 7.129, 9.446], [11.439, 11.119, 9.539], [12.03, 7.959, 6.946], [0.885, 7.497, 5.739], [6.608, 11.543, 6.13]], "Se": [[5.068, 11.615, 4.159], [12.47, 1.503, 2.624], [4.937, 12.811, 7.393], [13.253, 8.439, 3.651], [1.829, 5.21, 3.079], [5.065, 5.031, 9.409], [11.652, 0.897, 12.206], [12.449, 4.304, 5.731], [9.463, 7.412, 1.004], [8.296, 13.097, 8.959], [6.141, 2.725, 7.083], [2.327, 8.089, 0.794], [12.468, 4.129, 11.088], [10.877, 7.446, 10.799], [7.999, 0.46, 4.811], [4.213, 0.325, 0.353], [5.219, 1.382, 10.515]], "Si": [[10.866, 1.178, 1.061], [7.991, 8.732, 2.178], [6.038, 12.95, 9.339], [12.424, 12.666, 7.981], [6.238, 3.075, 9.36], [0.823, 7.077, 2.181]], "Te": [[1.432, 12.022, 12.058], [2.971, 4.381, 12.357], [7.158, 7.496, 11.303], [7.877, 13.251, 12.836], [8.803, 11.016, 3.08], [1.453, 12.998, 8.383], [5.843, 9.242, 0.862], [12.73, 5.98, 0.422], [8.575, 4.416, 4.68], [4.095, 1.923, 4.083], [7.248, 7.857, 4.412], [1.686, 3.618, 8.422], [1.131, 7.686, 9.838], [12.362, 12.159, 5.552], [10.011, 9.304, 6.007], [5.391, 11.115, 11.007], [1.493, 11.719, 2.713], [5.845, 5.099, 1.43], [11.38, 1.507, 8.474], [8.606, 3.345, 10.185], [4.132, 5.532, 5.633], [9.405, 3.33, 0.69], [11.211, 10.562, 0.282], [5.977, 8.811, 7.513], [2.381, 9.603, 6.488]]}}, "run_times": ["a learned potential's quench at 0.5 K/ps in LAMMPS, 4 melts to a run, 4 runs (400 atoms): 5,101 to 6,685 s each on 4 vCPUs (AMD EPYC, Intel Xeon).", "a learned potential's quench of 6 small cells in LAMMPS (79 atoms): 260 s on 4 vCPUs (AMD EPYC).", "r²SCAN-D3 relaxation, 6 runs (79 to 82 atoms): 79 to 416 s each on 16 vCPUs (AMD EPYC, Intel Xeon).", "r²SCAN-D3 single point, 6 runs (79 to 82 atoms): 10 to 34 s each on 16 vCPUs (AMD EPYC, Intel Xeon).", "HSE06 single point, 6 runs (79 to 82 atoms): 26 to 39 s each on 16 vCPUs (AMD EPYC)."]}